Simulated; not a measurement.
{"formula": "La2VIr4Si3", "space_group": "P-4m2", "property": "magnetic ground state among collinear orders", "method": {"name": "r²SCAN", "program": "dft", "known_error": "On metals of V to Ni other than oxides and halides in our tests, it told rightly whether a magnet has a net moment or is an antiferromagnet in 82 of 96, made strong magnets' net moments 14% too large on average, and gave moments to 13 of 22 that have no magnetic order. Its competing phases and elements may have used any of our builds. Put on one zero, their energies agreed within 0.13 meV per atom in nine of ten, but about one magnetic run in fifty ended in another state."}, "notes": ["The moments are spins alone, and a site's is that within a sphere whose radius is about 0.4 of its atom's shortest bond.", "A label such as Ir3 counts that element's sites, in the structure's order.", "The values with spin–orbit coupling rest on a further run, with no atom moved and the spins started along c. All the others leave it out.", "Plain r²SCAN's moments in the antiferromagnetic metals that we tested were about right where the measured ones are large, but 1 to 2 μB too high where those are about 2 μB or less. Plain r²SCAN also gives moments, small or large, to many metals that have no magnetic order."], "caution": "Some of these results are doubtful; see the notes after them.", "values": {"magnetic_order": "antiferromagnetic", "kind_of_order_is_decided_in_this_method": true, "net_moment_μB_per_formula_unit": 0.0, "site_moments_μB": {"La": [0.04, -0.04, 0.0], "V": [1.02, -1.02], "Ir3": [0.07, -0.07, 0.0]}, "with_spin_orbit": {"sizes_of_spin_moments_μB": {"V": 0.88}}, "without_it_on_the_same_k_points": {"sizes_of_spin_moments_μB": {"V": 1.03}}, "list_of_orders": [{"order": "spins opposed in none of the V–V pairs at 4.17 Å and all at 10.22 Å", "energy_meV_per_magnetic_atom": -5.2}, {"order": "the ground state's order (spins opposed in 1/4 of the V–V pairs at 4.17 Å and all at 10.22 Å)", "energy_meV_per_magnetic_atom": -2.3}, {"order": "spins opposed in none of the V–V pairs at 4.17 Å and half at 10.22 Å", "energy_meV_per_magnetic_atom": -1.3}, {"order": "parallel spins", "energy_meV_per_magnetic_atom": 0}, {"order": "spins opposed in all of the V–V pairs at 4.17 Å and none at 10.22 Å", "energy_meV_per_magnetic_atom": 50}]}, "structure": {"cell": {"a": 4.166, "c": 10.227}, "sites": [["La", "2g", 0, 0.5, 0.2486], ["V", "1a", 0, 0, 0], ["Ir", "1c", 0.5, 0.5, 0.5], ["Ir", "1d", 0, 0, 0.5], ["Ir", "2g", 0, 0.5, 0.8676], ["Si", "1b", 0.5, 0.5, 0], ["Si", "2g", 0, 0.5, 0.624]], "relaxed_in": "r²SCAN", "starting_structure": "a guess, made by putting other elements into another crystal's structure, and relaxing or resizing it with learned potentials"}, "ground_state": {"method": "r²SCAN", "program": "dft", "energy_above_hull_meV_per_atom": 12}, "notes_on_the_results": {"notes": ["By their coarse meshes of k-points, the list's energies can be several meV off.", "Spins are opposed in 1/4 of the V–V pairs at 4.17 Å and in half at 5.89 Å. The spins form (102) layers 3.2 Å apart, two up and two down.", "This is the lowest state found from nine collinear starts. The list's distances and energies, per V, are from rougher runs with fewer k-points, on the structure relaxed from parallel spins. With the two compared states relaxed and with the full k-points, this state lies 9.5 meV per V below parallel spins. The order that is lowest in the list ends 0.3 meV per V above this one. The list leaves out further states, from +17.6 up.", "In its magnetic order, a distortion shifts atoms by up to 0.02 Å, which is averaged out in the structure that is given."]}}